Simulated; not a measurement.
{"series": "Reactions with SiH3N(CH3)2 in the gas: exchange of ligands, by its Si–N(CH3)2, at a precursor's hfac", "what_changes": "the precursor, which may be a fragment of one or the product of its earlier exchanges, and may never have been made", "about": "These values are gathered from the members' own records, and the series may have further members that aren't given here. A pair of members is compared in the methods that have both. The methods disagree on it if two put it in opposite orders, each by more than any stated margin, and it's otherwise too close to tell if one is within that margin. Signs are counted likewise. A percentage is null where the mean size is within the margin. Agreement between methods doesn't show that they're right.", "quantities": [{"quantity": "the reaction's enthalpy at 298 K, in kJ/mol", "methods_and_checks": ["Single points in def2-TZVPD in PySCF, on ωB97X-D3(BJ) structures (or in a few cases ωB97X-V's) that the learned potential OrbMol-v2 proposed, with harmonic thermal terms. Each is one reaction of free molecules in the gas, which was listed by rule, and the pair may react faster in another way. Against measurements on small molecules, ωB97M-V missed three of our five marks. Its reaction enthalpies are off by 7 kJ/mol on average (8%) in 27 cases with no transition metal, which passed, and by 20 (24%) in 14 with one, which missed. Its 16 rates of abstraction are off threefold on average, which passed. Its 12 other rates are off twentyfold, and their changes between like cases by 106%, which missed. The worst are its only two of transition metals: Ti(NMe2)4 with NH3 is ten million times too slow, for no known reason, and Fe(CO)4 with H2, which changes spin, 20,000 times too fast. Its 20 activation energies are off by 7 kJ/mol (42%), which missed. In that order CCSD(T), which lacks that Ti case, is off by 6%, 16%, elevenfold, eightfold and 21%. Four more cases have no calculated rate. Nearly all the rates are of silanes and germanes, and none is of Mo, W, Ru, Rh or Ir, nor of an exchange between centres, a silylation, an addition to an oxo or a transfer of O."], "members": [{"member": "Ir(hfac)(CO)2 + SiH3N(CH3)2 → Ir(N(CH3)2)(CO)2 + SiH3OC(CF3)(CHC(CF3)(O)) (hfac is hexafluoroacetylacetonate, C5HO2F6)", "note": "Its own record has doubts.", "ωB97M-V": 125.9, "PW6B95-D3(BJ)": 117.8, "PBE0-D3(BJ)": 119.4, "r²SCAN-D4": 116.7}, {"member": "Rh(hfac)(CO)2 + SiH3N(CH3)2 → Rh(N(CH3)2)(CO)2 + SiH3OC(CF3)(CHC(CF3)(O)) (hfac is hexafluoroacetylacetonate, C5HO2F6)", "ωB97M-V": 153.6, "PW6B95-D3(BJ)": 142.9, "PBE0-D3(BJ)": 143.0, "r²SCAN-D4": 136.8}], "agreement": {"margin": 4.0, "all methods": {"on_each_member's_sign": {"agree": 2, "disagree": 0}, "on_each_pair's_order": {"agree": 1, "disagree": 0}}, "PW6B95-D3(BJ) against ωB97M-V": {"on_each_member's_sign": {"agree": 2, "disagree": 0}, "on_each_pair's_order": {"agree": 1, "disagree": 0}, "mean_difference": -9.4, "mean_absolute_difference_as_percent_of_the_mean_size": 6.7, "mean_absolute_difference_in_changes_between_members_as_percent_of_their_mean_size": 9.4}, "PBE0-D3(BJ) against ωB97M-V": {"on_each_member's_sign": {"agree": 2, "disagree": 0}, "on_each_pair's_order": {"agree": 1, "disagree": 0}, "mean_difference": -8.55, "mean_absolute_difference_as_percent_of_the_mean_size": 6.1, "mean_absolute_difference_in_changes_between_members_as_percent_of_their_mean_size": 14.8}, "r²SCAN-D4 against ωB97M-V": {"on_each_member's_sign": {"agree": 2, "disagree": 0}, "on_each_pair's_order": {"agree": 1, "disagree": 0}, "mean_difference": -13.0, "mean_absolute_difference_as_percent_of_the_mean_size": 9.3, "mean_absolute_difference_in_changes_between_members_as_percent_of_their_mean_size": 27.4}}}]}